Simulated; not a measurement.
{"material": "Pnna GeAsSe(001) on I-4 ZnGa₂S₄(100)", "family": "junctions of semiconductors and insulators", "design": {"substrate": "ZnGa2S4", "film": "GeAsSe", "fit": 1}, "method": "One abrupt interface between two stoichiometric slabs in vacuum, at 0 K, with the film strained to the substrate. Indices are on the axes of each space group's standard setting. Each crystal was relaxed beforehand in r²SCAN+rVV10 in VASP. The learned potential PET-MAD ranked its faces and endings, and with D3 chose the arrangement, and but for magnetic metals and some other magnets set the film's thinning and inner displacements and each slab's far face, which DFT holds as they are. r²SCAN+rVV10 in our DFT code (PAW, 480 eV, dipole correction) relaxed up to 6 Å on each side of the interface, and the same atoms of each slab alone, for up to three pairs of endings. The values are those of the pair with the highest work of separation less the cost of its two cuts, which is the potential's less what the bare slabs gain in DFT. Band edges are those of the unstrained bulk crystals in HSE06, plus any spin–orbit shift from r²SCAN in VASP, lined up by the atoms' potentials in each slab's middle, and followed to the interface along any field there.", "check_against_measurements": {"summary": "The valence offsets were compared with published measurements on 103 pairs, whatever face was measured, and the conduction offsets on 40, many of them derived from measured gaps. They were 0.91 and 0.93 eV off (root mean square). Half of the valence offsets were within 0.38 eV, but 19 missed by over 1 eV, and the worst by 3.9 eV. Sorted afterwards, those with a face that is said to be made neutral by a partly filled plane, or with a warning of a field, did no better than predicting no change, and those with a gap of over 6 eV were about 1.2 eV off. The work and the dipole are unchecked. About a fifth of the library was added after this comparison: most of its magnets, ordered alloys and semimetals, every crystal of over 24 atoms, and those with Pr, Nd or a noble gas.", "properties": {"valence offset": {"bar": "missed, with a mean error in a change of 0.92 eV, against a bar of 0.35 and 1.76 for predicting no change", "least_change_taken_as_resolved": "0.95 eV"}, "conduction offset": {"bar": "missed, with a mean error in a change of 0.70 eV, against a bar of 0.35 and 1.42 for predicting no change", "least_change_taken_as_resolved": "0.95 eV"}}}, "known_limit": "Our DFT code often warns that a k-mesh, which is shifted off Γ, lacks the crystal's symmetry. For 107 bulk crystals with that warning, the HSE06 gaps were within 0.1 eV of VASP's. Its effect on the slabs is untested.", "warnings": ["Nothing tests how far the two crystals would react in time, or whether this interface could be grown. Other faces, endings or oxygen contents can give very different values."], "caution": "Some of these results are doubtful; see the notes after them.", "substrate": {"formula": "ZnGa2S4", "space_group": "I-4", "lattice_lengths_A": [5.279, 5.279, 10.337], "face": "(100)", "cells_in_the_ending": 1, "outer_planes_before_relaxing": "S₂, ZnGa₂ at 1.4 Å, S₄ at 2.7 Å (the cut goes through a plane of S₄, and leaves it partly filled, with S₂)", "on_the_relaxed_bare_face": "each element's outermost atom lies at a depth of 0.0 Å for S, 1.2 Å for Ga and 1.7 Å for Zn", "hse06_gap_eV": 3.57, "r2scan_rvv10_gap_without_spin_orbit_coupling_eV": 2.95, "spin_orbit_coupling_included": true, "bare_ionisation_energy_eV": 7.73, "bare_electron_affinity_eV": 4.15}, "film": {"formula": "GeAsSe", "space_group": "Pnna", "lattice_lengths_A": [5.091, 10.189, 11.843], "face": "(001)", "cells_in_the_ending": 1, "outer_planes_before_relaxing": "As₂Se₂, Ge₃ at 1.6 Å, Ge at 1.8 Å", "on_the_relaxed_bare_face": "each element's outermost atom lies at a depth of 0.0 Å for Se, 0.3 Å for As and 1.5 Å for Ge", "note": "The lattice lengths are the unstrained crystal's, and the bare levels the strained film's.", "hse06_gap_eV": 2.28, "r2scan_rvv10_gap_without_spin_orbit_coupling_eV": 1.83, "spin_orbit_coupling_included": true, "bare_ionisation_energy_eV": 6.1, "bare_electron_affinity_eV": 3.82}, "fit": "1 cell of GeAsSe(001) on 1 of ZnGa₂S₄(100), with [100] along [010], in 54.6 Å² and 97 atoms; the film is strained by +3.7% and +1.5% in the plane and −2.4% along its normal", "values": {"valence_offset_eV": 1.72, "conduction_offset_eV": 0.42, "work_of_separation_J_per_m2": 0.19, "shortest_distance_across_A": 3.3, "interface_dipole_eV": 0.09, "alignment": "staggered (type II), with the lower conduction edge in ZnGa₂S₄ and the higher valence edge in GeAsSe"}, "standard_errors": {}, "definitions": {"valence_offset_eV": "The film's valence edge less the substrate's.", "conduction_offset_eV": "The film's conduction edge less the substrate's.", "work_of_separation_J_per_m2": "The energy to part the interface into two relaxed slabs, with the film still strained.", "shortest_distance_across_A": "The shortest distance between an atom of the substrate and one of the film.", "interface_dipole_eV": "How far joining raises the film's levels against the substrate's, from where a common vacuum level puts them."}, "search": ["the learned potential PET-MAD, with D3's dispersion, relaxed 32 placings, and has a work of separation of 0.23 J/m² for this one", "ZnGa₂S₄ ends, before relaxing and in one cell of its face, in S₂, ZnGa₂ at 1.4 Å, S₄ at 2.7 Å (the cut goes through a plane of S₄, and leaves it partly filled, with S₂)", "GeAsSe ends, before relaxing and in one cell of its face, in As₂Se₂, Ge₃ at 1.6 Å, Ge at 1.8 Å"], "other_endings": [], "bonding": "shortest distance across 3.30 Å (As–S, the film's atom first); contacts within 1.17 times their covalent radii and 0.7 Å of both atoms' shortest: none", "structure": {"cell_A": [[5.279, 0.0, 0.0], [0.0, 10.337, 0.0], [0.0, 0.0, 56.0]], "symbols": "S S Zn Ga Ga S S S S Zn Ga Ga S S S S Zn Ga Ga S S S S Zn Ga Ga S S S S Zn Ga Ga S S S S Zn Ga Ga S S S S Zn Ga Ga S S Se Se As As Ge Ge Ge Ge As As Se Se Se Se As As Ge Ge Ge Ge As As Se Se Se Se As As Ge Ge Ge Ge As As Se Se Se Se As As Ge Ge Ge Ge As As Se Se", "substrate_atoms": 49, "positions_from_the_learned_potential_A": [[1.37, 1.21, 7.12], [3.92, 3.96, 7.23], [0.3, 0.4, 8.84], [4.95, 4.75, 8.95], [2.6, 2.52, 8.36], [3.95, 6.54, 9.87], [1.38, 8.98, 9.91], [1.37, 3.78, 9.96], [3.9, 1.4, 9.98], [2.62, 5.21, 11.3], [2.67, 10.33, 11.26], [0.02, 7.77, 11.27], [1.31, 1.34, 12.54], [4.01, 3.83, 12.57], [3.91, 8.98, 12.61], [1.33, 6.54, 12.67], [5.28, 0.0, 13.91], [5.28, 5.17, 13.91], [2.64, 2.58, 13.91], [3.94, 6.52, 15.17], [1.38, 8.98, 15.22], [1.26, 3.81, 15.25], [3.98, 1.36, 15.29], [2.64, 5.17, 16.55], [2.64, 0.0, 16.55], [5.28, 7.75, 16.55], [1.3, 1.36, 17.81], [4.02, 3.81, 17.86], [3.9, 8.98, 17.89], [1.34, 6.52, 17.93], [5.28, 0.0, 19.19], [5.28, 5.17, 19.19], [2.64, 2.58, 19.19], [3.95, 6.54, 20.45], [1.37, 8.97, 20.5], [1.26, 3.83, 20.54], [3.97, 1.34, 20.58], [2.64, 5.22, 21.8], [2.63, 10.32, 21.83], [5.27, 7.76, 21.84], [1.39, 1.38, 23.12], [3.9, 3.8, 23.13], [3.89, 8.97, 23.2], [1.33, 6.55, 23.26], [4.99, 0.36, 24.23], [0.31, 4.76, 24.15], [2.67, 2.53, 24.71], [1.34, 3.94, 25.86], [3.91, 1.21, 25.94], [1.29, 3.85, 48.88], [4.7, 7.06, 48.88], [2.12, 9.76, 48.61], [3.86, 1.15, 48.6], [0.35, 5.45, 47.41], [3.27, 8.04, 47.24], [2.71, 2.86, 47.23], [0.35, 0.28, 47.04], [2.12, 6.33, 45.86], [3.87, 4.57, 45.86], [1.26, 1.91, 45.58], [4.72, 8.99, 45.58], [2.06, 9.02, 43.05], [3.93, 1.86, 43.05], [1.23, 4.56, 42.84], [4.76, 6.32, 42.84], [3.0, 0.27, 41.56], [0.1, 2.85, 41.44], [0.62, 8.03, 41.42], [3.0, 5.44, 41.29], [1.24, 1.16, 40.01], [4.77, 9.73, 40.0], [2.07, 7.03, 39.8], [3.94, 3.85, 39.81], [1.3, 3.85, 37.27], [4.71, 7.03, 37.27], [2.14, 9.73, 37.07], [3.87, 1.16, 37.07], [0.36, 5.43, 35.78], [3.26, 8.02, 35.65], [2.74, 2.85, 35.65], [0.36, 0.27, 35.52], [2.13, 6.32, 34.23], [3.87, 4.55, 34.23], [1.29, 1.86, 34.03], [4.7, 9.02, 34.03], [2.12, 8.99, 31.52], [3.9, 1.9, 31.49], [1.22, 4.56, 31.23], [4.76, 6.32, 31.26], [2.98, 0.28, 30.03], [0.07, 2.86, 29.84], [0.64, 8.05, 29.9], [2.99, 5.46, 29.7], [1.22, 1.14, 28.46], [4.76, 9.71, 28.5], [2.04, 7.06, 28.23], [3.9, 3.87, 28.22]], "relaxed_positions_A": [[1.37, 1.21, 7.12], [3.92, 3.96, 7.23], [0.3, 0.4, 8.84], [4.95, 4.75, 8.95], [2.6, 2.52, 8.36], [3.95, 6.54, 9.87], [1.38, 8.98, 9.91], [1.37, 3.78, 9.96], [3.9, 1.4, 9.98], [2.62, 5.21, 11.3], [2.67, 10.33, 11.26], [0.02, 7.77, 11.27], [1.31, 1.34, 12.54], [4.01, 3.83, 12.57], [3.91, 8.98, 12.61], [1.33, 6.54, 12.67], [5.28, 0.0, 13.91], [5.28, 5.17, 13.91], [2.64, 2.58, 13.91], [3.94, 6.52, 15.17], [1.38, 8.98, 15.22], [1.26, 3.81, 15.25], [3.98, 1.36, 15.29], [2.64, 5.17, 16.55], [2.64, 0.0, 16.55], [5.28, 7.75, 16.55], [1.3, 1.36, 17.81], [4.02, 3.81, 17.86], [3.9, 8.98, 17.89], [1.34, 6.52, 17.93], [5.28, 0.0, 19.19], [5.28, 5.17, 19.19], [2.64, 2.58, 19.19], [3.95, 6.55, 20.42], [1.37, 8.97, 20.48], [1.26, 3.83, 20.53], [3.97, 1.34, 20.57], [2.65, 5.23, 21.8], [2.62, 10.32, 21.83], [5.27, 7.76, 21.83], [1.38, 1.39, 23.08], [3.91, 3.8, 23.11], [3.9, 8.97, 23.18], [1.32, 6.56, 23.24], [5.0, 0.39, 24.23], [0.3, 4.76, 24.16], [2.66, 2.54, 24.71], [1.35, 3.94, 25.85], [3.89, 1.2, 25.92], [1.3, 3.85, 48.9], [4.71, 7.05, 48.9], [2.13, 9.76, 48.62], [3.87, 1.15, 48.62], [0.36, 5.45, 47.43], [3.28, 8.04, 47.25], [2.72, 2.86, 47.25], [0.36, 0.28, 47.06], [2.13, 6.33, 45.87], [3.88, 4.57, 45.87], [1.27, 1.91, 45.6], [4.73, 8.99, 45.6], [2.07, 9.02, 43.07], [3.94, 1.85, 43.07], [1.24, 4.56, 42.86], [4.77, 6.32, 42.86], [3.01, 0.27, 41.58], [0.11, 2.85, 41.45], [0.63, 8.03, 41.44], [3.01, 5.44, 41.31], [1.24, 1.16, 40.03], [4.78, 9.73, 40.02], [2.08, 7.03, 39.82], [3.95, 3.85, 39.82], [1.3, 3.85, 37.29], [4.72, 7.02, 37.29], [2.14, 9.73, 37.09], [3.88, 1.16, 37.09], [0.37, 5.43, 35.8], [3.26, 8.02, 35.67], [2.75, 2.85, 35.66], [0.37, 0.27, 35.53], [2.14, 6.32, 34.25], [3.88, 4.55, 34.25], [1.3, 1.86, 34.04], [4.71, 9.01, 34.05], [2.11, 8.98, 31.54], [3.92, 1.9, 31.51], [1.22, 4.57, 31.27], [4.76, 6.32, 31.29], [2.99, 0.27, 30.06], [0.09, 2.86, 29.86], [0.63, 8.04, 29.92], [2.98, 5.46, 29.72], [1.22, 1.13, 28.49], [4.77, 9.71, 28.53], [2.04, 7.07, 28.25], [3.9, 3.85, 28.25]], "largest_force_eV_per_A": 0.036}, "notes_on_the_results": {"warnings": ["ZnGa₂S₄'s bare levels, and so the dipole, are those of its partly filled plane, and may be far from a real surface's. So may the line-up, where the crystals hardly bond."]}, "run_times": ["structure search with the learned potential PET-MAD and D3 (97 atoms): 355 s on 16 vCPUs (Intel Xeon).", "r²SCAN+rVV10 potentials and edges of a bulk crystal in our DFT code, 2 runs (7 to 24 atoms): 5 to 32 s each on 16 vCPUs (AMD EPYC, Intel Xeon).", "HSE06 band edges of a bulk crystal in our DFT code (7 atoms): 12 s on 16 vCPUs (AMD EPYC).", "HSE06 band edges of a bulk crystal in our DFT code (24 atoms): 33 s on 60 vCPUs (Intel Xeon).", "r²SCAN+rVV10 relaxation of a slab in our DFT code, 3 runs (48 to 97 atoms): 38 to 131 s each on 16 vCPUs (AMD EPYC).", "r²SCAN+rVV10 single point of a slab in our DFT code, 3 runs (48 to 97 atoms): 20 to 90 s each on 16 vCPUs (AMD EPYC)."]}